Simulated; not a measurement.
{"material": "Pbam Y₄C₅(010) on P6₃mc GaN(0001)A", "family": "metals on semiconductors and insulators", "design": {"substrate": "GaN", "film": "Y4C5", "fit": 1}, "method": "One abrupt interface between two stoichiometric slabs in vacuum, at 0 K, with the film strained to the substrate. Indices are on the axes of each space group's standard setting. Each crystal was relaxed beforehand in r²SCAN+rVV10 in VASP. The learned potential PET-MAD ranked its faces and endings, and with D3 chose the arrangement, and but for magnetic metals and some other magnets set the film's thinning and inner displacements and each slab's far face, which DFT holds as they are. r²SCAN+rVV10 in our DFT code (PAW, 480 eV, dipole correction) relaxed up to 6 Å on each side of the interface, and the same atoms of each slab alone, for up to three pairs of endings. The values are those of the pair whose joined cell has the lowest energy in that DFT, once their unlike far faces are allowed for. The joined cells have the same atoms, and what one far face costs more than another is taken from single points of the same method, on slabs as wide as one repeat of the ending, which have those far faces, as the potential relaxed them, under the same top. A pair whose interface has other shares of the elements can't be compared in that way. It is placed by its work of separation less the cost of its two cuts, which is the potential's with the bare slabs' gain in DFT taken off, against a pair that differs from it in nothing else, and where two do, against the one that puts it further forward. Band edges are those of the unstrained bulk crystals in HSE06, plus any spin–orbit shift, lined up by the atoms' potentials in each slab's middle, and followed to the interface along any field there. The spin–orbit shifts of GaN are from r²SCAN in VASP.", "check_against_measurements": {"summary": "The barriers were compared with published measurements on 249 pairs, whatever face was measured and with a pair's two barriers related by its measured gap, and were 0.45 eV off for electrons and 0.53 for holes (root mean square), with the largest misses on wide gaps. Their differences between two substrates under one metal beat predicting none, though for electrons only narrowly without the gaps of over 5 eV, but those between two metals on one substrate didn't: they were 0.44 eV off against 0.38, though 70% of those measured at 0.2 eV or more had the right sign. The works were compared with those of 62 pairs, mostly from liquid drops on ceramics or glass and then raised by 28% (the median by which the solid metals' calculated surface energies exceed their liquids' measured surface tensions), and were 0.76 J/m² too high on average, most of all on nitrides, SiC and diamond, and their differences were worse than predicting none (1.04 against 0.54 J/m²). The dipole is unchecked. Where two metals' barriers were calculated to differ by 0.65 eV or more, the measured difference was typically a third of that, so a ranking of metals is the calculation's, and may not hold in real contacts. The 25 electron barriers that were calculated at 0.6 eV or less, with 1.5 eV or more for holes, were 0.5 eV too low on average. About a fifth of the library was added after this comparison: most of its magnets, ordered alloys and semimetals, every crystal of over 24 atoms, and those with Pr, Nd or a noble gas. Eleven electron barriers with those metals, seven of them Cr's, were then 0.77 eV off, or 0.43 without Cr on BN, which was 2.2 eV too low. Three more were stopped unfinished.", "properties": {"electron barrier": {"bar": "missed, with an error in a change of substrate of 0.63 eV, against a bar of 0.40 and 1.31 for predicting no change", "least_change_taken_as_resolved": "0.65 eV"}, "hole barrier": {"bar": "missed, with an error in a change of substrate of 0.80 eV, against a bar of 0.40 and 1.71 for predicting no change", "least_change_taken_as_resolved": "0.8 eV"}}, "failed": {"a barrier's change between two metals on one substrate": "an error of 0.44 eV, against a bar of 0.40 and 0.38 for predicting no change", "work of separation": "an error in a change of 1.04 J/m², against a bar of 0.45 and 0.54 for predicting no change"}}, "known_limit": "Against measurements of liquid metals on crystals with a gap, this method's works of separation did worse than predicting no change. They are those of ideal, clean faces, and can be many times the measured ones, above all on diamond, SiC and nitrides.", "warnings": ["Nothing tests how far the two crystals would react in time, or whether this interface could be grown. Other faces, endings or oxygen contents can give very different values."], "caution": "Some of these results are doubtful; see the notes after them.", "substrate": {"formula": "GaN", "space_group": "P6_3mc", "lattice_lengths_A": [3.182, 3.182, 5.183], "face": "(0001)A", "cells_in_the_ending": 4, "outer_planes_before_relaxing": "Ga₃, N₄ at 0.6 Å, Ga₄ at 2.6 Å", "on_the_relaxed_bare_face": "each element's outermost atom lies at a depth of 0.0 Å for Ga and 0.3 Å for N", "hse06_gap_eV": 3.2, "r2scan_rvv10_gap_without_spin_orbit_coupling_eV": 2.32, "spin_orbit_coupling_included": true, "bare_ionisation_energy_eV": 5.52, "bare_electron_affinity_eV": 2.32}, "film": {"formula": "Y4C5", "space_group": "Pbam", "lattice_lengths_A": [6.567, 11.939, 3.661], "face": "(010)", "cells_in_the_ending": 1, "outer_planes_before_relaxing": "Y, C at 0.5 Å, Y at 1.0 Å, C at 2.4 Å", "on_the_relaxed_bare_face": "each element's outermost atom lies at a depth of 0.0 Å for Y and 0.5 Å for C", "note": "The lattice lengths are the unstrained crystal's, and the bare levels the strained film's.", "bare_work_function_eV": 3.14}, "fit": "3 cells of Y₄C₅(010) on 8 of GaN(0001)A, with [100] along [11-20], in 70.2 Å² and 198 atoms; the film is strained by +0.4% and −3.1% in the plane and +0.9% along its normal", "values": {"electron_barrier_eV": 1.23, "hole_barrier_eV": 1.97, "work_of_separation_J_per_m2": 2.99, "shortest_distance_across_A": 2.03, "interface_dipole_eV": -0.41}, "standard_errors": {"electron_barrier_eV": 0.14, "hole_barrier_eV": 0.14, "interface_dipole_eV": 0.14}, "definitions": {"electron_barrier_eV": "The substrate's conduction edge less the Fermi level.", "hole_barrier_eV": "The Fermi level less the substrate's valence edge.", "work_of_separation_J_per_m2": "The energy to part the interface into two relaxed slabs, with the film still strained.", "shortest_distance_across_A": "The shortest distance between an atom of the substrate and one of the film.", "interface_dipole_eV": "How far joining raises the film's levels against the substrate's, from where a common vacuum level puts them.", "standard_errors": "Rough allowances for tied endings, a field in a slab, charge in r²SCAN's bands or a semimetal's gap on the k-mesh. They aren't statistical, and leave out the method's own error."}, "search": ["the learned potential PET-MAD, with D3's dispersion, relaxed 64 placings of 4 pairs of endings, and has a work of separation of 2.90 J/m² for this one", "GaN(0001)A is made neutral by a partly filled outer plane, and ends, before relaxing and in 4 cells of its face, in Ga₃, N₄ at 0.6 Å, Ga₄ at 2.6 Å", "Y₄C₅ ends, before relaxing and in one cell of its face, in Y, C at 0.5 Å, Y at 1.0 Å, C at 2.4 Å"], "other_endings": ["in the same DFT with GaN ending in N, Ga₄ at 2.0 Å, N₄ at 2.6 Å, which ranks 0.11 J/m² behind: electron barrier 0.56 eV, hole barrier 2.64 eV, dipole −1.68 eV and work of separation 2.82 J/m², with a bare ionisation energy of 7.46 eV for GaN and C–N nearest across (its joined cell's furthest atom, of N, moved 2.86 Å; less sure, for a field in a slab, states deep in a bare slab's gap, a rearranged joined cell and a rearranged bare slab)", "in the same DFT with GaN ending in N, Ga₄ at 2.0 Å, N₄ at 2.6 Å and Y₄C₅ ending in C, Y at 0.5 Å, C at 0.9 Å, C at 1.3 Å, which ranks 0.43 J/m² behind: electron barrier 0.43 eV, hole barrier 2.77 eV, dipole −1.90 eV and work of separation 2.48 J/m², with a bare ionisation energy of 7.46 eV for GaN, a bare work function of 2.79 eV for Y₄C₅ and C–N nearest across (its joined cell's furthest atom, of C, moved 0.95 Å; less sure, for a field in a slab, states deep in a bare slab's gap and a rearranged bare slab)"], "bonding": "shortest distance across 2.03 Å (C–Ga, the film's atom first); contacts within 1.17 times their covalent radii and 0.7 Å of both atoms' shortest: C–Ga 4.3 per nm² at 2.03–2.30 Å, Y–N 10.0 per nm² at 2.09–2.46 Å, Y–Ga 7.1 per nm² at 2.72–3.28 Å", "structure": {"cell_A": [[6.365, 0.0, 0.0], [0.0, 11.024, 0.0], [0.0, 0.0, 50.4]], "symbols": "Ga N N N N Ga Ga Ga Ga N N N N Ga Ga Ga Ga N N N N Ga Ga Ga Ga N N N N Ga Ga Ga Ga N N N N Ga Ga Ga Ga N N N N Ga Ga Ga Ga N N N N Ga Ga Ga Ga N N N N Ga Ga Ga Ga N N N N Ga Ga Ga Ga N N N N Ga Ga Ga Ga N N N N Ga Ga Ga Ga N N N N Ga Ga Ga Ga N N N N Ga Ga Ga Ga N N N N Ga Ga Ga Ga N N N N Ga Ga Ga Ga N N N N Ga Ga Ga Ga N N N N Ga Ga Ga Ga N N N N Ga Ga Ga C Y C C Y C Y C Y C Y C C Y C Y C Y C Y C C Y C Y C Y C Y C C Y C Y C Y C Y C C Y C Y C Y C Y C C Y C Y C Y", "substrate_atoms": 144, "positions_from_the_learned_potential_A": [[3.21, 3.67, 7.51], [4.77, 0.92, 9.59], [3.18, 3.67, 9.44], [1.59, 0.92, 9.59], [6.36, 3.67, 9.59], [1.57, 4.61, 10.03], [3.18, 1.81, 10.04], [4.8, 4.61, 10.04], [6.36, 1.84, 9.98], [1.6, 4.59, 12.04], [3.18, 1.85, 12.04], [4.77, 4.59, 12.05], [0.0, 1.84, 12.05], [4.78, 0.92, 12.62], [3.18, 3.67, 12.64], [1.59, 0.92, 12.62], [0.0, 3.67, 12.62], [4.77, 0.92, 14.6], [3.18, 3.67, 14.6], [1.59, 0.92, 14.6], [-0.0, 3.67, 14.6], [1.59, 4.59, 15.24], [3.18, 1.84, 15.24], [4.77, 4.59, 15.24], [-0.0, 1.84, 15.24], [1.59, 4.59, 17.19], [3.18, 1.84, 17.19], [4.77, 4.59, 17.19], [-0.0, 1.84, 17.19], [4.77, 0.92, 17.83], [3.18, 3.67, 17.83], [1.59, 0.92, 17.83], [-0.0, 3.67, 17.83], [4.77, 0.92, 19.78], [3.18, 3.67, 19.78], [1.59, 0.92, 19.78], [-0.0, 3.67, 19.78], [1.59, 4.59, 20.42], [3.18, 1.84, 20.42], [4.77, 4.59, 20.42], [-0.0, 1.84, 20.42], [1.59, 4.59, 22.37], [3.18, 1.84, 22.37], [4.77, 4.59, 22.37], [-0.0, 1.84, 22.37], [4.77, 0.92, 23.01], [3.18, 3.67, 23.01], [1.59, 0.92, 23.01], [-0.0, 3.67, 23.01], [4.77, 0.92, 24.97], [3.18, 3.67, 24.97], [1.59, 0.92, 24.97], [-0.0, 3.67, 24.97], [1.59, 4.59, 25.6], [3.18, 1.84, 25.6], [4.77, 4.59, 25.6], [-0.0, 1.84, 25.6], [1.59, 4.57, 27.61], [3.21, 1.84, 27.52], [4.8, 4.58, 27.64], [6.33, 1.9, 27.55], [4.79, 0.93, 28.2], [3.21, 3.65, 28.25], [1.57, 0.99, 27.99], [0.01, 3.69, 28.4], [4.78, 0.97, 30.11], [3.18, 3.47, 30.16], [1.52, 0.88, 29.9], [0.15, 3.61, 30.48], [3.04, 1.57, 30.7], [1.83, 4.63, 30.86], [0.09, 1.6, 30.9], [0.02, 9.19, 7.51], [1.59, 6.43, 9.59], [0.0, 9.18, 9.44], [4.77, 6.43, 9.59], [3.18, 9.18, 9.59], [4.75, 10.12, 10.03], [6.36, 7.32, 10.04], [1.62, 10.12, 10.04], [3.18, 7.35, 9.98], [4.78, 10.1, 12.04], [0.0, 7.36, 12.04], [1.58, 10.1, 12.05], [3.18, 7.35, 12.05], [1.6, 6.43, 12.62], [0.0, 9.19, 12.64], [4.77, 6.43, 12.62], [3.18, 9.18, 12.62], [1.59, 6.43, 14.6], [-0.0, 9.19, 14.6], [4.77, 6.43, 14.6], [3.18, 9.19, 14.6], [4.77, 10.11, 15.24], [6.36, 7.35, 15.24], [1.59, 10.11, 15.24], [3.18, 7.35, 15.24], [4.77, 10.11, 17.19], [6.36, 7.35, 17.19], [1.59, 10.11, 17.19], [3.18, 7.35, 17.19], [1.59, 6.43, 17.83], [-0.0, 9.19, 17.83], [4.77, 6.43, 17.83], [3.18, 9.19, 17.83], [1.59, 6.43, 19.78], [-0.0, 9.19, 19.78], [4.77, 6.43, 19.78], [3.18, 9.19, 19.78], [4.77, 10.11, 20.42], [6.36, 7.35, 20.42], [1.59, 10.11, 20.42], [3.18, 7.35, 20.42], [4.77, 10.11, 22.37], [6.36, 7.35, 22.37], [1.59, 10.11, 22.37], [3.18, 7.35, 22.37], [1.59, 6.43, 23.01], [-0.0, 9.19, 23.01], [4.77, 6.43, 23.01], [3.18, 9.19, 23.01], [1.59, 6.43, 24.97], [-0.0, 9.19, 24.97], [4.77, 6.43, 24.97], [3.18, 9.19, 24.97], [4.77, 10.11, 25.6], [6.36, 7.35, 25.6], [1.59, 10.11, 25.6], [3.18, 7.35, 25.6], [4.78, 10.14, 27.51], [6.34, 7.31, 27.58], [1.56, 10.09, 27.56], [3.2, 7.33, 27.56], [1.59, 6.41, 28.17], [6.28, 9.14, 28.12], [4.75, 6.39, 28.34], [3.23, 9.18, 28.06], [1.63, 6.45, 30.15], [6.3, 9.21, 30.1], [4.71, 6.58, 30.3], [3.2, 9.31, 29.97], [0.07, 7.44, 30.78], [1.54, 10.08, 30.04], [3.07, 7.61, 30.72], [0.87, 10.32, 42.89], [2.47, 8.49, 42.53], [4.04, 10.32, 42.04], [0.92, 10.32, 41.59], [5.65, 8.48, 41.23], [3.71, 10.32, 40.76], [1.52, 10.32, 39.29], [6.29, 8.49, 38.84], [4.73, 10.33, 38.31], [2.48, 10.32, 36.87], [0.69, 8.49, 36.49], [5.46, 10.32, 35.98], [2.32, 10.36, 35.55], [3.89, 8.49, 35.09], [6.0, 10.31, 34.78], [1.61, 10.36, 33.29], [3.16, 8.31, 32.78], [4.68, 10.17, 31.5], [0.87, 2.97, 42.89], [2.47, 1.14, 42.53], [4.04, 2.97, 42.04], [0.92, 2.97, 41.59], [5.65, 1.13, 41.23], [3.71, 2.97, 40.76], [1.52, 2.98, 39.29], [6.29, 1.14, 38.84], [4.73, 2.98, 38.31], [2.5, 2.96, 36.91], [0.71, 1.13, 36.49], [5.41, 2.99, 36.03], [2.28, 2.87, 35.6], [4.0, 1.14, 34.88], [5.84, 3.04, 34.78], [1.49, 2.86, 33.35], [3.17, 1.17, 32.72], [4.61, 3.42, 31.82], [0.87, 6.64, 42.89], [2.47, 4.81, 42.53], [4.04, 6.65, 42.04], [0.92, 6.65, 41.59], [5.65, 4.81, 41.23], [3.71, 6.64, 40.76], [1.52, 6.65, 39.29], [6.29, 4.81, 38.84], [4.73, 6.65, 38.31], [2.58, 6.66, 36.92], [0.65, 4.82, 36.48], [5.41, 6.65, 36.1], [2.24, 6.68, 35.64], [3.77, 4.78, 35.21], [5.63, 6.57, 34.79], [1.48, 6.69, 33.41], [2.83, 4.81, 32.89], [4.62, 6.47, 32.57]], "relaxed_positions_A": [[3.21, 3.67, 7.51], [4.77, 0.92, 9.59], [3.18, 3.67, 9.44], [1.59, 0.92, 9.59], [6.36, 3.67, 9.59], [1.57, 4.61, 10.03], [3.18, 1.81, 10.04], [4.8, 4.61, 10.04], [6.36, 1.84, 9.98], [1.6, 4.59, 12.04], [3.18, 1.85, 12.04], [4.77, 4.59, 12.05], [0.0, 1.84, 12.05], [4.78, 0.92, 12.62], [3.18, 3.67, 12.64], [1.59, 0.92, 12.62], [0.0, 3.67, 12.62], [4.77, 0.92, 14.6], [3.18, 3.67, 14.6], [1.59, 0.92, 14.6], [0.0, 3.67, 14.6], [1.59, 4.59, 15.24], [3.18, 1.84, 15.24], [4.77, 4.59, 15.24], [0.0, 1.84, 15.24], [1.59, 4.59, 17.19], [3.18, 1.84, 17.19], [4.77, 4.59, 17.19], [0.0, 1.84, 17.19], [4.77, 0.92, 17.83], [3.18, 3.67, 17.83], [1.59, 0.92, 17.83], [0.0, 3.67, 17.83], [4.77, 0.92, 19.78], [3.18, 3.67, 19.78], [1.59, 0.92, 19.78], [0.0, 3.67, 19.78], [1.59, 4.59, 20.42], [3.18, 1.84, 20.42], [4.77, 4.59, 20.42], [0.0, 1.84, 20.42], [1.59, 4.59, 22.37], [3.18, 1.84, 22.37], [4.77, 4.59, 22.37], [0.0, 1.84, 22.37], [4.77, 0.92, 23.01], [3.18, 3.67, 23.01], [1.59, 0.92, 23.01], [0.0, 3.67, 23.01], [4.77, 0.92, 24.97], [3.18, 3.67, 24.97], [1.59, 0.92, 24.97], [0.0, 3.67, 24.97], [1.59, 4.59, 25.6], [3.18, 1.84, 25.6], [4.77, 4.59, 25.6], [0.0, 1.84, 25.6], [1.6, 4.6, 27.57], [3.2, 1.83, 27.52], [4.8, 4.59, 27.64], [6.34, 1.88, 27.55], [4.78, 0.94, 28.23], [3.19, 3.65, 28.17], [1.58, 0.98, 28.07], [0.05, 3.68, 28.3], [4.77, 1.0, 30.14], [3.09, 3.5, 30.07], [1.54, 0.91, 29.98], [0.23, 3.61, 30.3], [3.08, 1.67, 30.84], [1.78, 4.66, 30.88], [0.05, 1.7, 30.92], [0.02, 9.19, 7.51], [1.59, 6.43, 9.59], [0.0, 9.18, 9.44], [4.77, 6.43, 9.59], [3.18, 9.18, 9.59], [4.75, 10.12, 10.03], [6.36, 7.32, 10.04], [1.62, 10.12, 10.04], [3.18, 7.35, 9.98], [4.78, 10.1, 12.04], [0.0, 7.36, 12.04], [1.58, 10.1, 12.05], [3.18, 7.35, 12.05], [1.6, 6.43, 12.62], [0.0, 9.19, 12.64], [4.77, 6.43, 12.62], [3.18, 9.18, 12.62], [1.59, 6.43, 14.6], [0.0, 9.19, 14.6], [4.77, 6.43, 14.6], [3.18, 9.19, 14.6], [4.77, 10.11, 15.24], [6.36, 7.35, 15.24], [1.59, 10.11, 15.24], [3.18, 7.35, 15.24], [4.77, 10.11, 17.19], [6.36, 7.35, 17.19], [1.59, 10.11, 17.19], [3.18, 7.35, 17.19], [1.59, 6.43, 17.83], [0.0, 9.19, 17.83], [4.77, 6.43, 17.83], [3.18, 9.19, 17.83], [1.59, 6.43, 19.78], [0.0, 9.19, 19.78], [4.77, 6.43, 19.78], [3.18, 9.19, 19.78], [4.77, 10.11, 20.42], [6.36, 7.35, 20.42], [1.59, 10.11, 20.42], [3.18, 7.35, 20.42], [4.77, 10.11, 22.37], [6.36, 7.35, 22.37], [1.59, 10.11, 22.37], [3.18, 7.35, 22.37], [1.59, 6.43, 23.01], [0.0, 9.19, 23.01], [4.77, 6.43, 23.01], [3.18, 9.19, 23.01], [1.59, 6.43, 24.97], [0.0, 9.19, 24.97], [4.77, 6.43, 24.97], [3.18, 9.19, 24.97], [4.77, 10.11, 25.6], [6.36, 7.35, 25.6], [1.59, 10.11, 25.6], [3.18, 7.35, 25.6], [4.78, 10.14, 27.52], [6.33, 7.32, 27.59], [1.56, 10.1, 27.56], [3.21, 7.33, 27.57], [1.59, 6.43, 28.18], [6.29, 9.16, 28.16], [4.76, 6.4, 28.34], [3.22, 9.19, 28.08], [1.62, 6.45, 30.13], [6.3, 9.2, 30.14], [4.71, 6.47, 30.39], [3.18, 9.27, 29.99], [0.1, 7.42, 30.88], [1.54, 10.1, 30.16], [3.06, 7.55, 30.78], [0.87, 10.31, 43.05], [2.48, 8.47, 42.69], [4.05, 10.31, 42.21], [0.93, 10.31, 41.76], [5.66, 8.47, 41.4], [3.71, 10.31, 40.93], [1.53, 10.31, 39.46], [6.3, 8.48, 39.0], [4.74, 10.32, 38.48], [2.48, 10.31, 37.05], [0.7, 8.47, 36.66], [5.48, 10.32, 36.17], [2.4, 10.41, 35.73], [3.88, 8.52, 35.28], [6.01, 10.31, 34.97], [1.57, 10.31, 33.44], [3.13, 8.36, 32.88], [4.62, 10.17, 31.46], [0.87, 2.96, 43.05], [2.48, 1.12, 42.69], [4.05, 2.96, 42.21], [0.93, 2.96, 41.76], [5.66, 1.12, 41.4], [3.71, 2.96, 40.93], [1.53, 2.96, 39.46], [6.3, 1.13, 39.0], [4.74, 2.97, 38.48], [2.47, 2.96, 37.08], [0.75, 1.13, 36.68], [5.47, 2.97, 36.18], [2.41, 2.85, 35.76], [4.13, 1.14, 34.81], [6.02, 2.98, 35.0], [1.55, 2.88, 33.45], [3.03, 1.06, 32.78], [4.68, 4.16, 31.25], [0.87, 6.63, 43.05], [2.48, 4.8, 42.69], [4.05, 6.64, 42.21], [0.93, 6.64, 41.76], [5.66, 4.8, 41.4], [3.71, 6.63, 40.93], [1.53, 6.64, 39.46], [6.3, 4.8, 39.0], [4.74, 6.64, 38.48], [2.57, 6.65, 37.08], [0.7, 4.82, 36.67], [5.44, 6.63, 36.28], [2.3, 6.65, 35.78], [3.83, 4.75, 35.26], [5.69, 6.63, 34.98], [1.5, 6.69, 33.55], [2.87, 4.88, 32.9], [4.65, 6.68, 32.8]], "largest_force_eV_per_A": 0.065}, "notes_on_the_results": {"warnings": ["The slab of GaN carries a field, by which its levels are put 0.94 eV lower at the interface than in its middle. The values are less sure for that.", "Alone, the slab of GaN has states deep in its gap, as a face that isn't fully reconstructed does. Its bare levels, the dipole and the work may therefore be far from a real surface's, and so may the line-up where the crystals hardly bond.", "The joined cell has rearranged, moving an atom of Ga in GaN by 3.0 Å and an atom of Y in Y₄C₅ by 1.7 Å, and another search could end elsewhere.", "The crystals have begun to react or mix, and the values include that. These atoms have lost at least half of their shortest bonds to their own crystal, and are bonded to the other: 1 Y of Y₄C₅ (from C to N).", "Alone, the slab of GaN has rearranged, moving an atom of Ga by 3.2 Å, much as in the joined cell. Its bare levels are that slab's, and the work is measured against it.", "The pairs of endings don't all have the same shares of the elements at their interfaces. Between those that differ, the true order depends on the elements' chemical potentials, which the ranking leaves out.", "The comparison with measurements ranked the pairs of endings by their works of separation less the learned potential's costs of cutting their faces, and wasn't repeated with this ranking."]}, "run_times": ["structure search with the learned potential PET-MAD and D3 (198 atoms): 803 s on 16 vCPUs (AMD EPYC).", "r²SCAN+rVV10 potentials and edges of a bulk crystal in our DFT code (4 atoms): 6 s on 16 vCPUs (Intel Xeon).", "HSE06 band edges of a bulk crystal in our DFT code (4 atoms): 9 s on 16 vCPUs (Intel Xeon).", "r²SCAN+rVV10 relaxation of a slab in our DFT code, 7 runs (54 to 198 atoms): 107 to 1,191 s each on 16 vCPUs (AMD EPYC, Intel Xeon).", "r²SCAN+rVV10 single point of a slab in our DFT code, 3 runs (198 atoms): 281 to 413 s each on 60 vCPUs (AMD EPYC).", "r²SCAN+rVV10 single point of a slab in our DFT code, 4 runs (54 to 144 atoms): 39 to 329 s each on 16 vCPUs (Intel Xeon).", "r²SCAN+rVV10 single points of two or three slabs that differ in their far faces, for the ranking, in our DFT code (72 to 88 atoms): 409 s on 16 vCPUs (Intel Xeon).", "HSE06 band edges of GaN, at listed points and over the zone, in our DFT code (4 atoms): 8 s on 16 vCPUs (AMD EPYC)."]}